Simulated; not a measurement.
{"formula": "YPt3Al5", "space_group": "Pnma", "property": "Bader charges", "method": {"name": "r²SCAN, with Bader's analysis of the density", "program": "our DFT code", "known_error": "In our tests on over 100 crystals, our DFT code's and VASP's mean charges of an element differed by 0.01 e in the median, and by about 0.3 e at most, in perchlorates, where our DFT code's match a calculation with all the electrons."}, "notes": ["Sites are numbered by element in the order of the structure's list, and are given only where an element's atoms differ by 0.05 e or more.", "A Bader charge is not an oxidation state: in a salt it's usually smaller, and in an alloy it also counts how the atoms share the space.", "Our own script averages the atoms' charges, and gives any maximum of the density on a bond between two like atoms of a non-metal or metalloid to those atoms.", "Electrons between the atoms, as in an electride, count as an atom's unless the density has a maximum there.", "The values leave out spin–orbit coupling."], "values": {"mean_charges_e": {"Y": 1.81, "Pt": -3.77, "Al": 1.9}, "charges_of_unlike_sites_e": {"Pt1": -3.98, "Pt2": -3.61, "Pt3": -3.71, "Al1": 1.98, "Al2": 1.89, "Al3": 1.89, "Al4": 1.83, "Al5": 1.9}, "mean_basin_volumes_Å3": {"Y": 15.7, "Pt": 34.5, "Al": 6.8}}, "structure": {"cell": {"a": 20.468, "b": 4.086, "c": 7.317}, "sites": [["Y", "4c", 0.1394, 0.25, 0.1171], ["Pt", "4c", 0.2407, 0.25, 0.6267], ["Pt", "4c", 0.4147, 0.25, 0.9192], ["Pt", "4c", 0.4262, 0.25, 0.3402], ["Al", "4c", 0.0164, 0.25, 0.3847], ["Al", "4c", 0.1184, 0.25, 0.6468], ["Al", "4c", 0.2911, 0.25, 0.9356], ["Al", "4c", 0.2992, 0.25, 0.3201], ["Al", "4c", 0.4921, 0.25, 0.6308]], "relaxed_in": "r²SCAN", "starting_structure": "a guess, made by putting other elements into another crystal's structure, and relaxing or resizing it with learned potentials"}, "ground_state": {"method": "r²SCAN", "program": "our DFT code", "energy_above_hull_meV_per_atom": 0, "magnetic_order": "none"}, "run_times": {"this_property": ["Our DFT code, r²SCAN single point with Bader charges (36 atoms, 160 k-points): 57 s on 16 vCPUs (AMD EPYC)."]}}